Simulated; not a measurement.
{"series": "Cu in place of Mo at the dislocations of Mo", "what_changes": "the dislocation", "about": "These values are gathered from the members' own records, and the series may have further members that aren't given here. A pair of members is compared in the methods that have both. The methods disagree on it if two put it in opposite orders, each by more than any stated margin, and it's otherwise too close to tell if one is within that margin. Signs are counted likewise. A percentage is null where the mean size is within the margin. Agreement between methods doesn't show that they're right.", "quantities": [{"quantity": "the binding energy at the best place found, in eV (positive for attraction)", "methods_and_checks": ["Plane-wave PAW DFT, on periodic arrays of dislocations 1 to 4 nm apart. PBEsol relaxed the structures, or RPBE those of Fe, Co and Ni, and the other methods are single points. This kind of calculation narrowly missed its check against measurements. r²SCAN gave 9 of 13 bindings within a factor of 1.5 (median error 18%), while H in Al, N in Fe, O in Ta and Ag in Al were 36 to 70% too weak. Differences between like cases had 13 of 16 signs right, but a median error of 53%, where 50% was allowed. That covers only the hosts Al, Fe, Ni, Cu, Ag, Ta and W."], "members": [{"member": "1/2⟨111⟩ edge dislocation", "PBEsol": 1.16, "r²SCAN": 1.23, "RPBE": 1.05}, {"member": "1/2⟨111⟩ screw dislocation", "PBEsol": 0.76, "r²SCAN": 0.81, "RPBE": 0.74}, {"member": "1/2⟨111⟩ 71° mixed dislocation", "PBEsol": 1.03, "r²SCAN": 1.1, "RPBE": 0.93}, {"member": "⟨100⟩ edge dislocation", "PBEsol": 1.66, "r²SCAN": 1.71, "RPBE": 1.48}], "agreement": {"margin": 0.03, "all methods": {"on_each_member's_sign": {"agree": 4, "disagree": 0}, "on_each_pair's_order": {"agree": 6, "disagree": 0}}, "r²SCAN against PBEsol": {"on_each_member's_sign": {"agree": 4, "disagree": 0}, "on_each_pair's_order": {"agree": 6, "disagree": 0}, "mean_difference": 0.06, "mean_absolute_difference_as_percent_of_the_mean_size": 5.2, "mean_absolute_difference_in_changes_between_members_as_percent_of_their_mean_size": 2.8}, "RPBE against PBEsol": {"on_each_member's_sign": {"agree": 4, "disagree": 0}, "on_each_pair's_order": {"agree": 6, "disagree": 0}, "mean_difference": -0.102, "mean_absolute_difference_as_percent_of_the_mean_size": 8.9, "mean_absolute_difference_in_changes_between_members_as_percent_of_their_mean_size": 17.3}}}]}